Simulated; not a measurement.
{"material": "P4₂/nmc ZrO₂(001) on Pnna GeAsSe(001)", "family": "junctions of semiconductors and insulators", "design": {"substrate": "GeAsSe", "film": "ZrO2 P4_2/nmc", "fit": 1}, "method": "One abrupt interface between two stoichiometric slabs in vacuum, at 0 K, with the film strained to the substrate. Indices are on the axes of each space group's standard setting. Each crystal was relaxed beforehand in r²SCAN+rVV10 in VASP. The learned potential PET-MAD ranked its faces and endings, and with D3 chose the arrangement, and but for magnetic metals and some other magnets set the film's thinning and inner displacements and each slab's far face, which DFT holds as they are. r²SCAN+rVV10 in our DFT code (PAW, 480 eV, dipole correction) relaxed up to 6 Å on each side of the interface, and the same atoms of each slab alone, for up to three pairs of endings. The values are those of the pair with the highest work of separation less the cost of its two cuts, which is the potential's less what the bare slabs gain in DFT. Band edges are those of the unstrained bulk crystals in HSE06, plus any spin–orbit shift from r²SCAN in VASP, lined up by the atoms' potentials in each slab's middle, and followed to the interface along any field there.", "check_against_measurements": {"summary": "The valence offsets were compared with published measurements on 103 pairs, whatever face was measured, and the conduction offsets on 40, many of them derived from measured gaps. They were 0.91 and 0.93 eV off (root mean square). Half of the valence offsets were within 0.38 eV, but 19 missed by over 1 eV, and the worst by 3.9 eV. Sorted afterwards, those with a face that is said to be made neutral by a partly filled plane, or with a warning of a field, did no better than predicting no change, and those with a gap of over 6 eV were about 1.2 eV off. The work and the dipole are unchecked. About a fifth of the library was added after this comparison: most of its magnets, ordered alloys and semimetals, every crystal of over 24 atoms, and those with Pr, Nd or a noble gas.", "properties": {"valence offset": {"bar": "missed, with a mean error in a change of 0.92 eV, against a bar of 0.35 and 1.76 for predicting no change", "least_change_taken_as_resolved": "0.95 eV"}, "conduction offset": {"bar": "missed, with a mean error in a change of 0.70 eV, against a bar of 0.35 and 1.42 for predicting no change", "least_change_taken_as_resolved": "0.95 eV"}}}, "warnings": ["Nothing tests whether the two crystals would react, or whether this interface could be grown. Other faces, endings or oxygen contents can give very different values."], "substrate": {"formula": "GeAsSe", "space_group": "Pnna", "lattice_lengths_A": [5.091, 10.189, 11.843], "face": "(001)", "cells_in_the_ending": 1, "outer_planes_before_relaxing": "As₂Se₂, Ge₃ at 1.6 Å, Ge at 1.8 Å", "hse06_gap_eV": 2.28, "r2scan_rvv10_gap_without_spin_orbit_coupling_eV": 1.83, "spin_orbit_coupling_included": true, "bare_ionisation_energy_eV": 6.04, "bare_electron_affinity_eV": 3.76}, "film": {"formula": "ZrO2", "space_group": "P4_2/nmc", "lattice_lengths_A": [3.596, 3.596, 5.201], "face": "(001)", "cells_in_the_ending": 1, "outer_planes_before_relaxing": "O, Zr at 1.0 Å, O at 2.1 Å, O at 2.6 Å", "note": "The lattice lengths are the unstrained crystal's, and the bare levels the strained film's.", "hse06_gap_eV": 5.69, "r2scan_rvv10_gap_without_spin_orbit_coupling_eV": 4.58, "spin_orbit_coupling_included": true, "bare_ionisation_energy_eV": 8.9, "bare_electron_affinity_eV": 3.2}, "fit": "4 cells of ZrO₂(001) on 1 of GeAsSe(001), with [110] along [100], in 51.9 Å² and 132 atoms; the film is strained by +0.2% and +0.1% in the plane and +0.1% along its normal", "values": {"valence_offset_eV": -2.02, "conduction_offset_eV": 1.4, "work_of_separation_J_per_m2": 0.47, "shortest_distance_across_A": 3.0, "interface_dipole_eV": 0.84, "alignment": "straddling (type I), with the lower conduction edge in GeAsSe and the higher valence edge in GeAsSe"}, "standard_errors": {}, "definitions": {"valence_offset_eV": "The film's valence edge less the substrate's.", "conduction_offset_eV": "The film's conduction edge less the substrate's.", "work_of_separation_J_per_m2": "The energy to part the interface into two relaxed slabs, with the film still strained.", "shortest_distance_across_A": "The shortest distance between an atom of the substrate and one of the film.", "interface_dipole_eV": "How far joining raises the film's levels against the substrate's, from where a common vacuum level puts them."}, "search": ["the learned potential PET-MAD, with D3's dispersion, relaxed 32 placings, and has a work of separation of 0.49 J/m² for this one", "GeAsSe ends, before relaxing and in one cell of its face, in As₂Se₂, Ge₃ at 1.6 Å, Ge at 1.8 Å", "ZrO₂ ends, before relaxing and in one cell of its face, in O, Zr at 1.0 Å, O at 2.1 Å, O at 2.6 Å"], "other_endings": [], "bonding": "shortest distance across 3.00 Å (O–Se, the film's atom first); contacts within 1.17 times their covalent radii and 0.7 Å of both atoms' shortest: Zr–Se 3.9 per nm² at 3.21 Å, Zr–As 3.9 per nm² at 3.36 Å", "structure": {"cell_A": [[5.091, 0.0, 0.0], [0.0, 10.189, 0.0], [0.0, 0.0, 53.76]], "symbols": "Se Se As As Ge Ge Ge Ge As As Se Se Se Se As As Ge Ge Ge Ge As As Se Se Se Se As As Ge Ge Ge Ge As As Se Se Se Se As As Ge Ge Ge Ge As As Se Se O Zr O O Zr O O Zr O O Zr O O Zr O O Zr O O Zr O O Zr O O Zr O O Zr O O Zr O O Zr O O Zr O O Zr O O Zr O O Zr O O Zr O O Zr O O Zr O O Zr O O Zr O O Zr O O Zr O O Zr O O Zr O O Zr O O Zr O O Zr O", "substrate_atoms": 48, "positions_from_the_learned_potential_A": [[4.74, 1.58, 6.56], [2.9, 8.61, 6.56], [0.4, 5.96, 6.83], [2.15, 4.23, 6.83], [3.82, 10.19, 8.04], [1.52, 7.64, 8.23], [1.03, 2.56, 8.23], [3.82, 5.1, 8.44], [0.41, 9.31, 9.64], [2.15, 0.88, 9.63], [4.72, 3.49, 9.91], [2.92, 6.7, 9.91], [0.36, 6.69, 12.53], [2.18, 3.5, 12.53], [4.69, 0.87, 12.77], [2.95, 9.32, 12.77], [1.27, 5.09, 14.02], [3.6, 2.55, 14.2], [4.04, 7.64, 14.2], [1.27, 0.0, 14.37], [4.69, 4.22, 15.62], [2.95, 5.97, 15.62], [0.36, 8.6, 15.86], [2.18, 1.59, 15.86], [4.73, 1.59, 18.46], [2.91, 8.6, 18.46], [0.4, 5.97, 18.69], [2.15, 4.22, 18.69], [3.82, 0.0, 19.94], [1.5, 7.64, 20.12], [1.05, 2.55, 20.12], [3.82, 5.09, 20.29], [0.4, 9.32, 21.54], [2.15, 0.87, 21.54], [4.73, 3.5, 21.78], [2.91, 6.69, 21.78], [0.36, 6.67, 24.42], [2.2, 3.53, 24.43], [4.71, 0.9, 24.61], [2.95, 9.32, 24.61], [1.28, 5.11, 25.93], [3.64, 2.56, 26.06], [4.02, 7.65, 26.05], [1.28, 0.01, 26.19], [4.71, 4.22, 27.49], [2.95, 5.99, 27.49], [0.36, 8.62, 27.66], [2.21, 1.58, 27.67], [5.04, 3.77, 47.2], [1.22, 2.49, 46.26], [5.04, 1.22, 45.33], [5.03, 3.77, 44.59], [3.75, 2.5, 43.62], [5.03, 1.24, 42.62], [5.03, 3.79, 42.01], [1.21, 2.51, 41.0], [5.03, 1.24, 39.96], [5.03, 3.78, 39.44], [3.75, 2.51, 38.4], [5.03, 1.24, 37.36], [5.03, 3.79, 36.84], [1.21, 2.51, 35.8], [5.03, 1.24, 34.78], [5.03, 3.78, 34.18], [3.77, 2.49, 33.18], [5.07, 1.26, 32.2], [5.08, 3.81, 31.5], [1.27, 2.56, 30.55], [5.05, 1.33, 29.59], [5.04, 8.86, 47.2], [1.22, 7.58, 46.26], [5.04, 6.31, 45.33], [5.03, 8.86, 44.59], [3.75, 7.6, 43.62], [5.03, 6.33, 42.62], [5.03, 8.89, 42.01], [1.21, 7.6, 41.0], [5.03, 6.33, 39.96], [5.03, 8.88, 39.44], [3.75, 7.61, 38.4], [5.03, 6.33, 37.36], [5.03, 8.88, 36.84], [1.21, 7.6, 35.8], [5.03, 6.33, 34.78], [5.04, 8.87, 34.17], [3.76, 7.58, 33.19], [5.08, 6.36, 32.21], [0.03, 8.93, 31.44], [1.31, 7.65, 30.54], [0.04, 6.33, 29.61], [2.49, 6.31, 47.2], [3.76, 5.04, 46.26], [2.49, 3.76, 45.33], [2.49, 6.31, 44.59], [1.2, 5.05, 43.62], [2.49, 3.78, 42.62], [2.49, 6.34, 42.01], [3.75, 5.06, 41.0], [2.48, 3.78, 39.96], [2.48, 6.33, 39.44], [1.21, 5.06, 38.4], [2.48, 3.78, 37.36], [2.48, 6.33, 36.84], [3.75, 5.06, 35.8], [2.48, 3.79, 34.78], [2.49, 6.33, 34.18], [1.22, 5.04, 33.19], [2.52, 3.79, 32.21], [2.55, 6.37, 31.5], [3.83, 5.11, 30.57], [2.52, 3.87, 29.61], [2.49, 1.22, 47.2], [3.76, 10.13, 46.26], [2.49, 8.86, 45.33], [2.49, 1.22, 44.59], [1.2, 10.14, 43.62], [2.49, 8.88, 42.62], [2.49, 1.24, 42.01], [3.75, 10.15, 41.0], [2.48, 8.88, 39.96], [2.48, 1.24, 39.44], [1.21, 10.15, 38.4], [2.48, 8.88, 37.36], [2.48, 1.24, 36.84], [3.75, 10.15, 35.8], [2.49, 8.87, 34.78], [2.49, 1.23, 34.17], [1.23, 10.13, 33.17], [2.54, 8.9, 32.2], [2.53, 1.26, 31.45], [3.83, 0.01, 30.51], [2.6, 8.87, 29.59]], "relaxed_positions_A": [[4.74, 1.58, 6.56], [2.9, 8.61, 6.56], [0.4, 5.96, 6.83], [2.15, 4.23, 6.83], [3.82, 10.19, 8.04], [1.52, 7.64, 8.23], [1.03, 2.56, 8.23], [3.82, 5.1, 8.44], [0.41, 9.31, 9.64], [2.15, 0.88, 9.63], [4.72, 3.49, 9.91], [2.92, 6.7, 9.91], [0.36, 6.69, 12.53], [2.18, 3.5, 12.53], [4.69, 0.87, 12.77], [2.95, 9.32, 12.77], [1.27, 5.09, 14.02], [3.6, 2.55, 14.2], [4.04, 7.64, 14.2], [1.27, 0.0, 14.37], [4.69, 4.22, 15.62], [2.95, 5.97, 15.62], [0.36, 8.6, 15.86], [2.18, 1.59, 15.86], [4.73, 1.59, 18.46], [2.91, 8.6, 18.46], [0.4, 5.97, 18.69], [2.15, 4.22, 18.69], [3.82, 0.0, 19.94], [1.5, 7.64, 20.12], [1.05, 2.55, 20.12], [3.82, 5.09, 20.29], [0.4, 9.32, 21.54], [2.15, 0.87, 21.54], [4.73, 3.5, 21.78], [2.91, 6.69, 21.78], [0.36, 6.68, 24.39], [2.18, 3.51, 24.39], [4.69, 0.88, 24.59], [2.94, 9.31, 24.59], [1.27, 5.1, 25.88], [3.63, 2.55, 26.03], [4.01, 7.64, 26.03], [1.27, 0.0, 26.18], [4.7, 4.22, 27.46], [2.94, 5.97, 27.46], [0.34, 8.61, 27.65], [2.2, 1.58, 27.65], [5.06, 3.77, 47.22], [1.24, 2.5, 46.27], [5.06, 1.22, 45.34], [5.06, 3.77, 44.6], [3.77, 2.51, 43.64], [5.06, 1.24, 42.63], [5.06, 3.8, 42.02], [1.24, 2.52, 41.02], [5.05, 1.24, 39.98], [5.06, 3.79, 39.46], [3.78, 2.52, 38.41], [5.06, 1.24, 37.37], [5.05, 3.79, 36.85], [1.24, 2.52, 35.81], [5.05, 1.25, 34.8], [5.05, 3.79, 34.21], [3.79, 2.51, 33.2], [5.07, 1.26, 32.22], [5.07, 3.81, 31.52], [1.25, 2.54, 30.56], [5.04, 1.31, 29.62], [5.06, 8.87, 47.22], [1.24, 7.59, 46.27], [5.06, 6.32, 45.34], [5.06, 8.87, 44.6], [3.77, 7.6, 43.64], [5.06, 6.34, 42.63], [5.06, 8.89, 42.02], [1.24, 7.61, 41.02], [5.05, 6.34, 39.98], [5.06, 8.88, 39.46], [3.78, 7.61, 38.41], [5.06, 6.34, 37.37], [5.05, 8.89, 36.85], [1.24, 7.61, 35.81], [5.05, 6.34, 34.8], [5.06, 8.89, 34.19], [3.78, 7.61, 33.2], [5.07, 6.35, 32.23], [0.01, 8.92, 31.47], [1.29, 7.65, 30.56], [0.03, 6.33, 29.64], [2.52, 6.32, 47.22], [3.79, 5.04, 46.27], [2.52, 3.77, 45.34], [2.51, 6.32, 44.6], [1.23, 5.06, 43.64], [2.51, 3.79, 42.63], [2.51, 6.34, 42.02], [3.78, 5.06, 41.02], [2.51, 3.79, 39.98], [2.51, 6.34, 39.46], [1.24, 5.06, 38.41], [2.51, 3.79, 37.37], [2.51, 6.34, 36.85], [3.78, 5.06, 35.81], [2.5, 3.79, 34.8], [2.51, 6.34, 34.21], [1.24, 5.06, 33.2], [2.53, 3.8, 32.23], [2.54, 6.36, 31.52], [3.82, 5.1, 30.59], [2.5, 3.86, 29.64], [2.52, 1.23, 47.22], [3.79, 10.14, 46.27], [2.52, 8.86, 45.34], [2.51, 1.23, 44.6], [1.23, 10.15, 43.64], [2.51, 8.89, 42.63], [2.51, 1.25, 42.02], [3.78, 10.16, 41.02], [2.51, 8.88, 39.98], [2.51, 1.24, 39.46], [1.24, 10.16, 38.41], [2.51, 8.88, 37.37], [2.51, 1.24, 36.85], [3.78, 10.16, 35.81], [2.51, 8.88, 34.8], [2.51, 1.24, 34.19], [1.24, 10.15, 33.18], [2.53, 8.9, 32.22], [2.53, 1.26, 31.48], [3.82, 0.0, 30.53], [2.59, 8.87, 29.62]], "largest_force_eV_per_A": 0.035}, "run_times": ["structure search with the learned potential PET-MAD and D3 (132 atoms): 306 s on 16 vCPUs (AMD EPYC).", "r²SCAN+rVV10 potentials and edges of a bulk crystal in our DFT code, 2 runs (6 to 24 atoms): 4 to 32 s each on 16 vCPUs (AMD EPYC, Intel Xeon).", "HSE06 band edges of a bulk crystal in our DFT code (24 atoms): 33 s on 60 vCPUs (Intel Xeon).", "HSE06 band edges of a bulk crystal in our DFT code (6 atoms): 6 s on 16 vCPUs (AMD EPYC).", "r²SCAN+rVV10 relaxation of a slab in our DFT code, 3 runs (48 to 132 atoms): 24 to 353 s each on 16 vCPUs (AMD EPYC).", "r²SCAN+rVV10 single point of a slab in our DFT code, 3 runs (48 to 132 atoms): 26 to 91 s each on 16 vCPUs (AMD EPYC)."]}